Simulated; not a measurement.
{"formula": "Sr5Cu4", "space_group": "P6_3/mcm", "property": "plasma frequency and Fermi velocity", "method": {"name": "r²SCAN", "program": "The DFT code and BoltzTraP2 26.3.1", "known_error": "In our tests on 28 metals, its plasma frequencies missed the measured ones by 13% in the median and were mostly too high, most of all in the magnets Fe and FeSn, at 1.7 and 2.6 times the measured."}, "notes": ["BoltzTraP2 interpolated the bands from 1615 irreducible k-points. The sums over the Fermi surface are at 300 K, without spin–orbit coupling. The plasma frequency is Drude's, unscreened. All electrons are taken to have one mean free path λ, which isn't calculated. Correlations that make electrons heavier are left out."], "structure": {"cell": {"a": 9.271, "c": 7.473}, "sites": [["Sr", "4d", "1/3", "2/3", 0], ["Sr", "6g", 0.2576, 0, 0.25], ["Cu", "2b", 0, 0, 0], ["Cu", "6g", 0.602, 0, 0.25]], "relaxed_in": "r²SCAN", "starting_structure": "a guess, made by putting other elements into a known structure and scaling its cell"}, "values": {"plasma_frequency_eV": 2.41, "rms_fermi_velocity_1e5_m_per_s": 3.03, "resistivity_times_mean_free_path_1e-16_ohm_m2": 28.5, "lowest_plasma_frequency_eV": 2.08, "highest_plasma_frequency_eV": 2.96, "resistivity_times_mean_free_path_along_best_axis_1e-16_ohm_m2": 20.4, "resistivity_times_mean_free_path_along_worst_axis_1e-16_ohm_m2": 35.7}, "ground_state": {"method": "r²SCAN", "program": "dft", "energy_above_hull_meV_per_atom": 207, "magnetic_order": "none"}, "notes_on_the_results": {"notes": ["The plasma frequency is 2.08 eV in the ab plane and 2.96 along c, with a root mean square of 2.41. On their own k-mesh, these sums have 0.75 states per eV and atom at the Fermi level.", "The resistivity times λ is 35.7 × 10⁻¹⁶ Ω m² in the ab plane and 20.4 along c, with a harmonic mean of 28.5."]}, "run_times": {"this_property": ["r²SCAN single point with band energies, 13 runs (18 atoms, 150 k-points): from 10 s (bands at 20 k-points) to 2.7 min (bands at 320 k-points) on 16 vCPUs, summing to 14 min.", "BoltzTraP2, band interpolation and Boltzmann transport, 6 runs (18 atoms, 10 bands): from 2 s (40 irreducible k-points) to 33 s (1,615 irreducible k-points) on 4 vCPUs (AMD EPYC), summing to 55 s.", "Together these used 3.8 vCPU-hours."]}}